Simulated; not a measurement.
{"film": "amorphous InGaZnO₄ (cooled at 3 K/ps)", "defect": "one Cl in place of an O", "series": "Cl atoms in place of O in amorphous InGaZnO₄ (cooled at 3 K/ps), from site to site", "method": "Plane-wave PAW DFT in our DFT code, at the one k-point (¼, ¼, ¼) and at the film's own fixed lattice. r²SCAN found the structures, with the middle of a smooth cutoff at 330 eV in the searches and then at 540 eV. HSE06, DD-PBE0 and HISS are single points at those structures, at 510 eV. DD-PBE0 has 1/ε∞ = 0.275 of exact exchange, by the film's calculated ε∞, and HISS is a double range-separated hybrid. An even number of electrons was relaxed without spin, and then tested for a lower magnetic state in r²SCAN, but not in the hybrids. \"HSE06, relaxed\" is no single point, but has each structure converged again in HSE06. At each charge DFT relaxed starting structures about the site. Where a first round of those gave a form of the wanted sort, with an even number of electrons, a learned potential proposed more. The lowest form of that sort was taken, which needn't be the lowest in the cell. Where hops were searched, it then settled, step by step, into any lower minimum that it reaches with its charge kept, either over less than 0.2 eV or, if that minimum is no hop away, by a way no higher than its lowest hop. The film wasn't annealed about it. At +1 it's the ion Cl⁻ at the chosen O's site, or within 2.5 Å of it. At −1, r²SCAN searched for a form that traps two further electrons on metals, of which one lies within 4.2 Å of that site or of the ion. Where there is none, or the level (+1/−1) lies over the conduction edge, it's a shallow donor as far as this search shows, and any such trap is at most metastable. Its starts had the ion at or beside its site, so that form and level are for an ion that has had no time to diffuse away. Parting into a neutral vacancy and a distant ion is often lower, and is estimated apart, where both were calculated. That adds the vacancy's formation energy to that of the added ion that is its cell's lowest in r²SCAN, with no interaction or barrier. Charge 0 wasn't searched, since all three traps of one electron that we tested gave it to the band in a larger cell. A hop moves the defect by over 1.5 Å, or changes which anions are bonded to each other. It keeps its charge all the way, and in r²SCAN has a barrier back of at least 0.15 eV. Ways on which the charge leaves for a band weren't aimed at, and don't count. A move of under 2.5 Å counts only if the ion both loses a metal and gains one. Changing places with an O was hardly searched. A hop may only cross the void that it's in, and leaving that can take several times as much, so the lowest doesn't show how mobile it is. Its hops were aimed at places between the film's atoms. Most leave its own site vacant, though an O may move in. Those by way of a second vacancy, which may be far lower, weren't searched. A hop's barrier is r²SCAN's highest saddle over the start, with no zero-point energy or correction for images. Where it has several, those within 0.1 eV of that one were tested too, and some lower ones, as where its prefactor is large. Its rate adds the waiting time over any of them that lengthens the wait by a quarter or more in some method. An untested one may still be the slowest. A rate is along that one way, and counts no time in any minimum but the start. A hop's end may fall further. A single hop may be undone, so these aren't the activation energies of diffusion. Climbing-image nudged elastic bands (NEBs) ran towards the likeliest neighbouring minima. A saddle was sought at each hump, and any that converged was relaxed down both sides, until saddles, or NEBs with no hump, joined the two ends, or a few rounds had run. The lowest hops found are given, with each sort of end in turn. Rates are from harmonic transition-state theory with quantum modes and no thermal expansion, times Skodje and Truhlar's tunnelling factor for a parabolic barrier. A prefactor is one saddle's rate divided by exp(−barrier/kT), so it includes the zero-point energy, which the barrier leaves out. Every method's rate has r²SCAN's prefactor, in which any other mode within 15 cm⁻¹ of zero counts as 15. The modes are the whole cell's, at the lower cutoff. Structures and charges are r²SCAN's. A way that was still unjoined after a few rounds of NEBs was dropped, unless those put it under every joined hop, in which case more were run. In, Ga and Zn count as bonded to O, F or N within 2.65, 2.35 and 2.5 Å, and to Cl within 0.35 more. Two anions are bonded within 2.1 Å, or 2.3 with Cl. A metal's count of O leaves out an added O₂. Its bond to O is broken or made if it passes that length by 0.15 Å on both sides.", "film's_making": "The film is modelled by 8 cubic, periodic and stoichiometric cells of 168 atoms, with no surface and no hydrogen of their own. A learned potential cooled each from a melt, at 3 K/ps from 1,900 to 700 K, at no pressure. r²SCAN relaxed the cells to zero pressure, though a cube keeps a shear stress of about 1 GPa, and aged them: it put a vacancy (neutral, and +2) or a proton at each O, or a hydride beside each metal atom, relaxed, undid that and relaxed again, and kept any form that was over 0.04 eV lower with no O–O or metal–metal bond. A wider search can still find lower ones. A sputtered or ALD film isn't made so, and its structure may differ.", "known_errors": "At 14 sites of seven such defects in two compositions, r²SCAN's search was repeated with about twice the starts and paths. Two, of F and Cl in an O's place, found lower starts and hadn't ended. Of the others' 14 lowest barriers, eight stayed within 0.05 eV, and six fell, by 3 to 23%, so a lower hop is often missed. Converged again in cells four times as large, in r²SCAN at the lower cutoff, 13 barriers moved by 0.06 eV (root mean square; 4% of their mean), and one of them by about 20%. Another, which moves 26 atoms, didn't converge there. At the same structures, 94 r²SCAN barriers, none of them O₂'s, differed in VASP by 0.05 eV (root mean square; 4% of their mean), and the oxide ion's by 9%. Against the RPA at the same structures, 131 barriers of F, Cl, N₂ and the oxide ion differed by 8% in r²SCAN, 4% in HSE06, 5% in DD-PBE0 and 14% in HISS (root mean squares, over their mean of 1.3 eV). These defects' prefactors weren't tested, and nor was the harmonic approximation.", "lab_check": "We know of no measured barrier or rate that is surely this defect's, so these values are unchecked.", "cell": {"atoms": "In24 Ga24 Zn24 O96", "side_Å": 12.9, "film's_density_g/cm³": 5.88}, "site": "cell 7, site 114 (In3Zn), an O that was chosen at random, apart from its cell's others", "charges": [{"charge": "+1", "start": {"it_is": "a chloride ion", "its_anions": [{"atom": "Cl", "its_metals_(and_how_many_O_each_has)": "In at 2.54 Å (6 O), Zn at 2.55 Å (4 O), In at 2.56 Å (4 O), In at 2.72 Å (5 O)", "Bader_charge_e": -0.63}]}, "search": "18 relaxations at neighbouring places, 21 NEBs and 17 saddles, some of which may be the same", "hops": [{"hop": "Cl moves to another place", "its_move_Å": 3.68, "its_metals": {"kept": "In", "lost": "In2Zn", "gained": "GaZn2"}, "from_its_site_at_the_start_and_the_end_Å": [0.7, 3.4], "an_O_ends_within_1_Å_of_where_it_was": false, "saddles_on_the_way": 2, "film's_change": {"furthest_move": "Cl by 3.68 Å", "move_over_0.5_Å": "1 Cl, 12 O, 4 Zn and 3 In", "bonds_broken": "4 In–O, 1 Ga–O and 6 Zn–O", "bonds_made": "4 In–O, 2 Ga–O and 6 Zn–O"}, "saddle": {"its_unstable_mode_moves_most": "Cl", "its_anions": [{"atom": "Cl", "its_metals_(and_how_many_O_each_has)": "In at 2.40 Å (4 O), Zn at 2.58 Å (3 O), In at 2.68 Å (5 O)", "Bader_charge_e": -0.64}], "atoms_within_3.5_Å_of_the_moving_Cl_xyz": "Cl 0.00 0.00 0.00; In -1.07 -0.49 -2.10; Zn -0.41 2.54 -0.17; O 1.36 -0.19 2.21; In -0.32 -1.47 2.22; O 2.57 -1.10 -0.35; O -0.09 1.32 -2.50; O -2.27 -0.95 1.54; O -2.71 0.71 -1.20; Ga 1.67 1.63 2.03; Ga -3.03 0.54 0.69; Zn 1.84 1.26 -2.33; O 0.53 -1.80 -2.71; O -2.18 2.33 0.89; O 0.92 3.03 1.06; Ga 2.65 -1.47 1.51", "imaginary_wavenumber_cm⁻¹": 70}, "end": {"it_is": "a chloride ion", "its_anions": [{"atom": "Cl", "its_metals_(and_how_many_O_each_has)": "Ga at 2.47 Å (4 O), Zn at 2.50 Å (4 O), Zn at 2.56 Å (4 O), In at 2.69 Å (4 O)", "Bader_charge_e": -0.65}]}, "end_over_the_start_eV": {"r²SCAN": 1.87, "HSE06": 1.91, "DD-PBE0": 1.93, "HISS": 2.02, "HSE06, relaxed": 1.91}, "barrier_eV": {"r²SCAN": 2.14, "HSE06": 2.13, "DD-PBE0": 2.14, "HISS": 2.16, "HSE06, relaxed": 2.13}, "barrier's_range_across_methods": {"eV": 0.03, "percent_of_their_mean": 1}, "zero-point_change_eV": 0.0, "rates": {"100 °C": {"prefactor_THz": 34.0, "log10_of_the_rate_per_second": {"r²SCAN": -15.3, "HSE06": -15.2, "DD-PBE0": -15.3, "HISS": -15.6, "HSE06, relaxed": -15.2}, "range_in_decades": 0.4}, "250 °C": {"prefactor_THz": 38.0, "log10_of_the_rate_per_second": {"r²SCAN": -7.0, "HSE06": -6.9, "DD-PBE0": -7.0, "HISS": -7.2, "HSE06, relaxed": -6.9}, "range_in_decades": 0.3}, "400 °C": {"prefactor_THz": 40.0, "log10_of_the_rate_per_second": {"r²SCAN": -2.4, "HSE06": -2.3, "DD-PBE0": -2.4, "HISS": -2.5, "HSE06, relaxed": -2.4}, "range_in_decades": 0.2}}, "notes": ["Much of the cell rearranges on the way, so its barrier and prefactor may depend strongly on the cell's size."]}], "barriers_of_the_other_hops_that_were_found,_in_r²SCAN_at_the_lower_cutoff_eV": [2.86]}], "note_on_the_runs": "A run of rough relaxations has up to four, with the time of all and the steps of the longest.", "run_times": ["rough r²SCAN relaxations of a search, in our DFT code, 5 runs (168 atoms): 417 to 798 s each on 4 vCPUs (AMD EPYC).", "rough r²SCAN bands, with their saddles and descents, in our DFT code, 21 runs (168 atoms): 193 to 3,965 s each on 4 vCPUs (AMD EPYC, AMD EPYC 9755, Intel Xeon).", "r²SCAN saddle search and single point, in our DFT code (168 atoms): 344 s on 8 vCPUs (AMD EPYC 9755).", "single points in HSE06, DD-PBE0, HISS, with the search for lower states, in our DFT code, 2 runs (168 atoms): 50 to 53 s each on one H100.", "HSE06 saddle search and single point, in our DFT code (168 atoms): 37 s on one H100.", "r²SCAN relaxation and single point, in our DFT code (168 atoms): 241 s on 8 vCPUs (AMD EPYC 9755).", "HSE06 relaxation and single point, in our DFT code (168 atoms): 34 s on one H100.", "the whole cell's rough r²SCAN force constants, by finite differences, in our DFT code, 2 runs (168 atoms): 177 to 255 s each on one H100."]}